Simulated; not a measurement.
{"material": "P4/mmm NbIr(101) on I-42d AgInSe₂(101)", "family": "metals on semiconductors and insulators", "design": {"substrate": "AgInSe2", "film": "NbIr", "fit": 1}, "method": "One abrupt interface between two stoichiometric slabs in vacuum, at 0 K, with the film strained to the substrate. Indices are on the axes of each space group's standard setting. Each crystal was relaxed beforehand in r²SCAN+rVV10 in VASP. The learned potential PET-MAD ranked its faces and endings, and with D3 chose the arrangement, and but for magnetic metals and some other magnets set the film's thinning and inner displacements and each slab's far face, which DFT holds as they are. r²SCAN+rVV10 in our DFT code (PAW, 480 eV, dipole correction) relaxed up to 6 Å on each side of the interface, and the same atoms of each slab alone, for up to three pairs of endings. The values are those of the pair with the highest work of separation less the cost of its two cuts, which is the potential's less what the bare slabs gain in DFT. Band edges are those of the unstrained bulk crystals in HSE06, plus any spin–orbit shift from r²SCAN in VASP, lined up by the atoms' potentials in each slab's middle, and followed to the interface along any field there.", "check_against_measurements": {"summary": "The barriers were compared with published measurements on 249 pairs, whatever face was measured and with a pair's two barriers related by its measured gap, and were 0.45 eV off for electrons and 0.53 for holes (root mean square), with the largest misses on wide gaps. Their differences between two substrates under one metal beat predicting none, though for electrons only narrowly without the gaps of over 5 eV, but those between two metals on one substrate didn't: they were 0.44 eV off against 0.38, though 70% of those measured at 0.2 eV or more had the right sign. The works were compared with those of 62 pairs, mostly from liquid drops on ceramics or glass and then raised by 28% (the median by which the solid metals' calculated surface energies exceed their liquids' measured surface tensions), and were 0.76 J/m² too high on average, most of all on nitrides, SiC and diamond, and their differences were worse than predicting none (1.04 against 0.54 J/m²). The dipole is unchecked. Where two metals' barriers were calculated to differ by 0.65 eV or more, the measured difference was typically a third of that, so a ranking of metals is the calculation's, and may not hold in real contacts. The 25 electron barriers that were calculated at 0.6 eV or less, with 1.5 eV or more for holes, were 0.5 eV too low on average. About a fifth of the library was added after this comparison: most of its magnets, ordered alloys and semimetals, every crystal of over 24 atoms, and those with Pr, Nd or a noble gas. Eleven electron barriers with those metals, seven of them Cr's, were then 0.77 eV off, or 0.43 without Cr on BN, which was 2.2 eV too low. Three more were stopped unfinished.", "properties": {"electron barrier": {"bar": "missed, with an error in a change of substrate of 0.63 eV, against a bar of 0.40 and 1.31 for predicting no change", "least_change_taken_as_resolved": "0.65 eV"}, "hole barrier": {"bar": "missed, with an error in a change of substrate of 0.80 eV, against a bar of 0.40 and 1.71 for predicting no change", "least_change_taken_as_resolved": "0.8 eV"}}, "failed": {"a barrier's change between two metals on one substrate": "an error of 0.44 eV, against a bar of 0.40 and 0.38 for predicting no change", "work of separation": "an error in a change of 1.04 J/m², against a bar of 0.45 and 0.54 for predicting no change"}}, "known_limit": "Against measurements of liquid metals on crystals with a gap, this method's works of separation did worse than predicting no change. They are those of ideal, clean faces, and can be many times the measured ones, above all on diamond, SiC and nitrides. Our DFT code often warns that a k-mesh, which is shifted off Γ, lacks the crystal's symmetry. For 107 bulk crystals with that warning, the HSE06 gaps were within 0.1 eV of VASP's. Its effect on the slabs is untested.", "warnings": ["Nothing tests how far the two crystals would react in time, or whether this interface could be grown. Other faces, endings or oxygen contents can give very different values."], "caution": "Some of these results are doubtful; see the notes after them.", "substrate": {"formula": "AgInSe2", "space_group": "I-42d", "lattice_lengths_A": [6.128, 6.128, 11.779], "face": "(101)", "cells_in_the_ending": 1, "outer_planes_before_relaxing": "Se, In at 0.7 Å, Se at 1.3 Å, In at 2.0 Å", "on_the_relaxed_bare_face": "each element's outermost atom lies at a depth of 0.0 Å for Se, 1.3 Å for In and 3.2 Å for Ag", "hse06_gap_eV": 0.88, "r2scan_rvv10_gap_without_spin_orbit_coupling_eV": 0.36, "spin_orbit_coupling_included": true, "bare_ionisation_energy_eV": 5.94, "bare_electron_affinity_eV": 5.05}, "film": {"formula": "NbIr", "space_group": "P4/mmm", "lattice_lengths_A": [2.853, 2.853, 3.857], "face": "(101)", "cells_in_the_ending": 1, "outer_planes_before_relaxing": "NbIr, NbIr at 2.3 Å", "on_the_relaxed_bare_face": "each element's outermost atom lies at a depth of 0.0 Å for Nb and 0.2 Å for Ir", "note": "The lattice lengths are the unstrained crystal's, and the bare levels the strained film's.", "bare_work_function_eV": 4.43}, "fit": "6 cells of NbIr(101) on 2 of AgInSe₂(101), with [1-2-1] along [11-1], in 81.4 Å² and 152 atoms; the film is strained by +1.9% and −2.8% in the plane and +0.4% along its normal", "values": {"electron_barrier_eV": -0.0, "hole_barrier_eV": 0.88, "work_of_separation_J_per_m2": 1.95, "shortest_distance_across_A": 2.49, "interface_dipole_eV": -0.62}, "standard_errors": {"electron_barrier_eV": 0.2, "hole_barrier_eV": 0.2, "interface_dipole_eV": 0.2}, "definitions": {"electron_barrier_eV": "The substrate's conduction edge less the Fermi level.", "hole_barrier_eV": "The Fermi level less the substrate's valence edge.", "work_of_separation_J_per_m2": "The energy to part the interface into two relaxed slabs, with the film still strained.", "shortest_distance_across_A": "The shortest distance between an atom of the substrate and one of the film.", "interface_dipole_eV": "How far joining raises the film's levels against the substrate's, from where a common vacuum level puts them.", "standard_errors": "Rough allowances for tied endings, a field in a slab, charge in r²SCAN's bands or a semimetal's gap on the k-mesh. They aren't statistical, and leave out the method's own error."}, "search": ["the learned potential PET-MAD, with D3's dispersion, relaxed 32 placings of 2 pairs of endings, and has a work of separation of 1.95 J/m² for this one", "AgInSe₂ ends, before relaxing and in one cell of its face, in Se, In at 0.7 Å, Se at 1.3 Å, In at 2.0 Å", "NbIr ends, before relaxing and in one cell of its face, in NbIr, NbIr at 2.3 Å", "NbIr's (101) is (111) on the fcc-like axes that are often used for it"], "other_endings": ["in the same DFT with AgInSe₂ ending in Ag, Se at 0.7 Å, Ag at 1.4 Å, Se at 2.1 Å, which ranks 0.24 J/m² behind: electron barrier −0.21 eV, hole barrier 1.10 eV, dipole −0.32 eV and work of separation 1.71 J/m², with a bare ionisation energy of 5.85 eV for AgInSe₂ and Ir–Se nearest across (its joined cell's furthest atom, of Ag, moved 1.77 Å; less sure, for charge in r²SCAN's own bands, a negative barrier, a rearranged joined cell and a rearranged bare slab)"], "bonding": "shortest distance across 2.49 Å (Ir–Se, the film's atom first); contacts within 1.17 times their covalent radii and 0.7 Å of both atoms' shortest: Ir–Se 3.7 per nm² at 2.49–2.53 Å, Nb–Se 9.8 per nm² at 2.59–3.01 Å, Ir–In 4.9 per nm² at 2.61–3.02 Å, Nb–In 3.7 per nm² at 2.85–3.39 Å", "structure": {"cell_A": [[-3.064, 6.639, 0.0], [-9.192, -6.639, 0.0], [0.0, 0.0, 53.76]], "symbols": "Ag Se Ag Se In Se In Se Ag Se Ag Se In Se In Se Ag Se Ag Se In Se In Se Ag Se Ag Se In Se In Se Ag Se Ag Se In Se In Se Ag Se Ag Se In Se In Se Ag Se Ag Se In Se In Se Ag Se Ag Se In Se In Se Ag Se Ag Se In Se In Se Ag Se Ag Se In Se In Se Nb Ir Nb Ir Nb Ir Nb Ir Nb Ir Nb Ir Nb Ir Nb Ir Nb Ir Nb Ir Nb Ir Nb Ir Nb Ir Nb Ir Nb Ir Nb Ir Nb Ir Nb Ir Nb Ir Nb Ir Nb Ir Nb Ir Nb Ir Nb Ir Nb Ir Nb Ir Nb Ir Nb Ir Nb Ir Nb Ir Nb Ir Nb Ir Nb Ir Nb Ir Nb Ir Nb Ir", "substrate_atoms": 80, "positions_from_the_learned_potential_A": [[-3.19, 6.38, 7.93], [-1.97, 1.22, 7.23], [-9.51, -4.09, 8.66], [-10.56, -1.58, 9.0], [-2.97, 0.57, 9.5], [-4.49, 2.54, 10.32], [-3.04, 4.62, 10.96], [-7.66, -0.05, 11.6], [-9.19, -4.67, 12.31], [-10.76, -2.66, 12.99], [-9.19, -0.65, 13.67], [-4.6, 1.38, 14.38], [-3.06, 3.38, 15.03], [-7.63, -1.25, 15.71], [-9.19, -5.87, 16.39], [-1.53, 2.76, 17.04], [-9.19, -1.85, 17.75], [-4.63, 0.17, 18.43], [-3.06, 2.18, 19.11], [-7.66, -2.43, 19.82], [-3.06, 6.21, 20.47], [-1.5, 1.58, 21.15], [-9.19, -3.04, 21.83], [-10.72, -1.05, 22.48], [-3.06, 0.98, 23.19], [-4.63, 3.0, 23.87], [-3.06, 5.01, 24.55], [-1.53, 0.4, 25.25], [-9.19, -4.24, 25.9], [-10.69, -2.23, 26.58], [-9.19, -0.22, 27.26], [-4.6, 1.78, 27.91], [-3.12, 3.82, 28.61], [-7.85, -0.71, 29.43], [-8.69, -5.66, 30.34], [-1.39, 2.84, 30.4], [-10.16, -1.13, 30.86], [-4.47, 0.69, 32.35], [-2.01, 2.14, 32.77], [-8.61, -2.08, 33.05], [-6.25, -0.26, 7.93], [-8.1, 1.22, 7.23], [-6.44, 2.54, 8.66], [-4.43, -1.58, 9.0], [-9.09, 0.57, 9.5], [-7.56, -4.1, 10.32], [-6.11, -2.02, 10.96], [-1.54, -0.05, 11.6], [-6.13, 1.96, 12.31], [-4.63, -2.66, 12.99], [-3.06, -0.65, 13.67], [-7.66, -5.26, 14.38], [-6.13, -3.26, 15.03], [-4.56, 5.39, 15.71], [-6.13, 0.77, 16.39], [-7.66, 2.76, 17.04], [-3.06, -1.85, 17.75], [-10.76, 0.17, 18.43], [-9.19, 2.18, 19.11], [-4.6, 4.21, 19.82], [-6.13, -0.43, 20.47], [-7.63, 1.58, 21.15], [-6.13, 3.59, 21.83], [-4.6, -1.05, 22.48], [-9.19, 0.98, 23.19], [-7.69, -3.64, 23.87], [-6.13, -1.63, 24.55], [-7.66, 0.4, 25.25], [-6.13, 2.4, 25.9], [-4.56, -2.23, 26.58], [-3.06, -0.22, 27.26], [-7.66, -4.86, 27.91], [-6.44, -2.61, 28.4], [-1.46, -0.69, 29.25], [-6.03, 1.13, 30.09], [-7.7, 3.27, 30.28], [-3.38, -1.18, 30.85], [-10.09, 1.27, 33.01], [-5.01, -3.16, 32.78], [-5.01, 4.45, 32.96], [-3.27, -0.6, 46.53], [-3.59, 2.19, 46.49], [-2.17, 1.92, 44.23], [-4.42, 0.29, 44.27], [-10.58, -3.11, 41.92], [-3.68, 1.87, 41.92], [-2.7, 0.67, 39.62], [-2.96, 3.43, 39.62], [-1.96, 2.25, 37.35], [-4.27, 0.56, 37.15], [-3.17, -0.44, 34.76], [-3.43, 2.36, 35.12], [-7.87, -3.91, 46.53], [-8.18, -1.13, 46.49], [-6.77, -1.4, 44.23], [-9.01, -3.03, 44.27], [-5.98, 0.21, 41.92], [-8.28, -1.45, 41.92], [-7.3, -2.65, 39.62], [-7.56, 0.11, 39.62], [-6.52, -1.06, 37.38], [-8.86, -2.74, 37.25], [-7.78, -3.73, 34.87], [-7.96, -0.86, 35.16], [-5.83, 0.51, 46.53], [-6.14, 3.3, 46.49], [-4.72, 3.03, 44.23], [-6.97, 1.39, 44.27], [-3.94, 4.63, 41.92], [-6.24, 2.97, 41.92], [-5.26, 1.77, 39.62], [-5.51, 4.54, 39.62], [-4.53, 3.37, 37.33], [-6.79, 1.7, 37.25], [-5.65, 0.61, 34.84], [-6.01, 3.28, 34.97], [-10.42, -2.81, 46.53], [-10.74, -0.02, 46.49], [-9.32, -0.29, 44.23], [-2.37, 4.71, 44.27], [-8.53, 1.31, 41.92], [-10.83, -0.35, 41.92], [-9.85, -1.55, 39.62], [-10.11, 1.22, 39.62], [-9.13, 0.04, 37.38], [-11.41, -1.63, 37.3], [-10.24, -2.63, 35.0], [-10.65, 0.05, 35.11], [-8.38, 1.62, 46.53], [-5.63, -2.23, 46.49], [-4.21, -2.51, 44.23], [-6.46, -4.14, 44.27], [-3.43, -0.9, 41.92], [-5.72, -2.56, 41.92], [-7.81, 2.88, 39.62], [-5.0, -0.99, 39.62], [-3.95, -2.17, 37.28], [-6.31, -3.84, 37.26], [-8.34, 1.76, 35.04], [-5.49, -2.08, 35.1], [-3.79, 4.94, 46.53], [-1.03, 1.09, 46.49], [-8.81, -5.83, 44.23], [-1.86, -0.82, 44.27], [-8.02, -4.22, 41.92], [-1.13, 0.76, 41.92], [-3.21, 6.2, 39.62], [-9.6, -4.31, 39.62], [-8.58, -5.46, 37.32], [-1.72, -0.52, 37.21], [-3.66, 5.19, 35.02], [-0.92, 1.23, 35.07]], "relaxed_positions_A": [[-3.19, 6.38, 7.93], [-1.97, 1.22, 7.23], [-9.51, -4.09, 8.66], [-10.56, -1.58, 9.0], [-2.97, 0.57, 9.5], [-4.49, 2.54, 10.32], [-3.04, 4.62, 10.96], [-7.66, -0.05, 11.6], [-9.19, -4.67, 12.31], [-10.76, -2.66, 12.99], [-9.19, -0.65, 13.67], [-4.6, 1.38, 14.38], [-3.06, 3.38, 15.03], [-7.63, -1.25, 15.71], [-9.19, -5.87, 16.39], [-1.53, 2.76, 17.04], [-9.19, -1.85, 17.75], [-4.63, 0.17, 18.43], [-3.06, 2.18, 19.11], [-7.66, -2.43, 19.82], [-3.06, 6.21, 20.47], [-1.5, 1.58, 21.15], [-9.19, -3.04, 21.83], [-10.72, -1.05, 22.48], [-3.06, 0.98, 23.19], [-4.63, 3.0, 23.87], [-3.06, 5.01, 24.55], [-1.53, 0.4, 25.25], [-9.19, -4.24, 25.9], [-10.69, -2.23, 26.58], [-9.19, -0.22, 27.26], [-4.6, 1.78, 27.91], [-3.08, 3.8, 28.66], [-7.85, -0.7, 29.43], [-8.71, -5.62, 30.33], [-1.33, 2.9, 30.47], [-10.19, -1.08, 30.88], [-4.43, 0.8, 32.3], [-1.97, 2.12, 32.8], [-8.51, -1.94, 33.13], [-6.25, -0.26, 7.93], [-8.1, 1.22, 7.23], [-6.44, 2.54, 8.66], [-4.43, -1.58, 9.0], [-9.09, 0.57, 9.5], [-7.56, -4.1, 10.32], [-6.11, -2.02, 10.96], [-1.54, -0.05, 11.6], [-6.13, 1.96, 12.31], [-4.63, -2.66, 12.99], [-3.06, -0.65, 13.67], [-7.66, -5.26, 14.38], [-6.13, -3.26, 15.03], [-4.56, 5.39, 15.71], [-6.13, 0.77, 16.39], [-7.66, 2.76, 17.04], [-3.06, -1.85, 17.75], [-10.76, 0.17, 18.43], [-9.19, 2.18, 19.11], [-4.6, 4.21, 19.82], [-6.13, -0.43, 20.47], [-7.63, 1.58, 21.15], [-6.13, 3.59, 21.83], [-4.6, -1.05, 22.48], [-9.19, 0.98, 23.19], [-7.69, -3.64, 23.87], [-6.13, -1.63, 24.55], [-7.66, 0.4, 25.25], [-6.13, 2.4, 25.9], [-4.56, -2.23, 26.58], [-3.06, -0.22, 27.26], [-7.66, -4.86, 27.91], [-6.46, -2.6, 28.4], [-1.45, -0.7, 29.22], [-6.12, 1.21, 30.05], [-7.73, 3.36, 30.34], [-3.32, -1.13, 30.88], [-10.04, 1.29, 33.06], [-5.07, -3.05, 32.84], [-5.04, 4.38, 32.97], [-3.27, -0.59, 46.56], [-3.59, 2.2, 46.52], [-2.17, 1.92, 44.26], [-4.42, 0.29, 44.3], [-10.58, -3.11, 41.95], [-3.68, 1.87, 41.95], [-2.7, 0.67, 39.65], [-2.96, 3.43, 39.65], [-2.0, 2.18, 37.4], [-4.29, 0.45, 37.14], [-3.12, -0.43, 34.71], [-3.39, 2.38, 35.17], [-7.87, -3.91, 46.56], [-8.18, -1.12, 46.52], [-6.77, -1.4, 44.26], [-9.01, -3.03, 44.3], [-5.98, 0.21, 41.95], [-8.28, -1.45, 41.95], [-7.3, -2.65, 39.65], [-7.56, 0.12, 39.65], [-6.53, -1.16, 37.48], [-8.87, -2.78, 37.28], [-7.78, -3.69, 34.9], [-7.88, -0.73, 35.23], [-5.83, 0.51, 46.56], [-6.14, 3.3, 46.52], [-4.72, 3.03, 44.26], [-6.97, 1.4, 44.3], [-3.94, 4.64, 41.95], [-6.24, 2.98, 41.95], [-5.26, 1.77, 39.65], [-5.51, 4.54, 39.65], [-4.52, 3.27, 37.37], [-6.81, 1.58, 37.23], [-5.59, 0.65, 34.83], [-6.04, 3.25, 35.0], [-10.42, -2.81, 46.56], [-10.74, -0.02, 46.52], [-9.32, -0.29, 44.26], [-2.37, 4.72, 44.3], [-8.53, 1.32, 41.95], [-10.83, -0.34, 41.95], [-9.85, -1.54, 39.65], [-10.11, 1.22, 39.65], [-9.18, -0.03, 37.42], [-11.42, -1.67, 37.32], [-10.22, -2.64, 35.02], [-10.64, 0.03, 35.13], [-8.38, 1.62, 46.56], [-5.63, -2.23, 46.52], [-4.21, -2.5, 44.26], [-6.46, -4.14, 44.3], [-3.43, -0.9, 41.95], [-5.72, -2.56, 41.95], [-7.81, 2.88, 39.65], [-5.0, -0.99, 39.65], [-3.9, -2.28, 37.35], [-6.31, -3.89, 37.31], [-8.37, 1.83, 35.08], [-5.42, -2.01, 35.21], [-3.79, 4.94, 46.56], [-1.03, 1.09, 46.52], [-8.81, -5.82, 44.26], [-1.86, -0.82, 44.3], [-8.02, -4.22, 41.95], [-1.13, 0.76, 41.95], [-3.21, 6.2, 39.65], [-9.6, -4.31, 39.65], [-8.61, -5.51, 37.36], [-1.73, -0.59, 37.22], [-3.67, 5.2, 35.02], [-0.9, 1.22, 35.11]], "largest_force_eV_per_A": 0.077}, "notes_on_the_results": {"warnings": ["The Fermi level has reached r²SCAN's own conduction band, whose carriers hold it back, so the barriers are less sure. The edges are read just behind the relaxed atoms.", "A negative barrier's size isn't reliable, since the edges were corrected after the charge had settled, and the k-mesh misses the band's extremum. It means that there is little or no barrier, and that the other is about the gap.", "The joined cell has rearranged, moving an atom of In in AgInSe₂ by 1.4 Å, and another search could end elsewhere.", "The crystals have begun to react or mix, and the values include that. These atoms have lost at least half of their shortest bonds to their own crystal, and are bonded to the other: 1 Se of AgInSe₂ (from In to Ir)."]}, "run_times": ["structure search with the learned potential PET-MAD and D3 (152 atoms): 289 s on 16 vCPUs (AMD EPYC).", "r²SCAN+rVV10 potentials and edges of a bulk crystal in our DFT code (8 atoms): 7 s on 16 vCPUs (AMD EPYC).", "HSE06 band edges of a bulk crystal in our DFT code (8 atoms): 14 s on 16 vCPUs (AMD EPYC).", "r²SCAN+rVV10 relaxation of a slab in our DFT code, 5 runs (72 to 152 atoms): 61 to 1,803 s each on 16 vCPUs (AMD EPYC, Intel Xeon).", "r²SCAN+rVV10 single point of a slab in our DFT code, 2 runs (152 atoms): 567 to 741 s each on 60 vCPUs (Intel Xeon).", "r²SCAN+rVV10 single point of a slab in our DFT code, 3 runs (72 to 80 atoms): 197 to 291 s each on 16 vCPUs (AMD EPYC, Intel Xeon)."]}